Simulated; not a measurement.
{"series": "Local modes of B_Si–C_i(+1) across hosts", "what_changes": "the host", "about": "These values are gathered from the members' own records, and the series may have further members that aren't given here. A pair of members is compared in the methods that have both. The methods disagree on it if two put it in opposite orders, each by more than any stated margin, and it's otherwise too close to tell if one is within that margin. Signs are counted likewise. A percentage is null where the mean size is within the margin. Agreement between methods doesn't show that they're right.", "quantities": [{"quantity": "the harmonic wavenumber of the highest local vibrational mode of the defect's light atoms and their neighbours, in cm⁻¹", "methods_and_checks": ["Plane-wave PAW DFT in VASP, by finite displacements, in cells of 64 to 224 sites. Each method relaxes the defect itself, on one fixed lattice. A mode counts as local only outside the host's phonon bands, so a defect with none may still vibrate faster than one whose mode lies in a gap between them. Another method's value is for the mode that is highest in r²SCAN, though it may not be that method's own highest. It's r²SCAN's value times their ratio, which may be from a smaller cell or fewer k-points. A small v is a vacancy. For modes of heavier atoms, r²SCAN passed a check against 45 measured lines in semiconductors, with none in an oxide. It found no mode for one. Its harmonic values of the rest were 2.0% off on average and 9% at worst, and its changes between defects in one host were 8% off, with the right sign in 269 of the 270 that were over 3%. HSE06 was about 2% off, and PBEsol and RPBE 3 to 4% too low."], "members": [{"member": "4H-SiC", "note": "In r²SCAN it lies 45% above the host's phonon bands. The light atom with the largest share is C (50%), which is nearest to B at 1.45 Å and C at 1.47 Å.", "r²SCAN": 1388.0, "HSE06": 1397.0, "PBEsol": 1354.0, "RPBE": 1361.0}, {"member": "silicon", "note": "In r²SCAN it lies 172% above the host's phonon bands. The light atom with the largest share is B (60%), which is nearest to C at 1.42 Å and Si at 1.91 Å. Its form may be metastable in r²SCAN.", "r²SCAN": 1411.0, "HSE06": 1424.0, "PBEsol": 1357.0, "RPBE": 1368.0}], "agreement": {"margin": 10.0, "all methods": {"on_each_member's_sign": {"agree": 2, "disagree": 0}, "on_each_pair's_order": {"agree": 0, "disagree": 0, "too_close_to_tell": 1}}, "HSE06 against r²SCAN": {"on_each_member's_sign": {"agree": 2, "disagree": 0}, "on_each_pair's_order": {"agree": 1, "disagree": 0}, "mean_difference": 11.0, "mean_absolute_difference_as_percent_of_the_mean_size": 0.8, "mean_absolute_difference_in_changes_between_members_as_percent_of_their_mean_size": 17.4}, "PBEsol against r²SCAN": {"on_each_member's_sign": {"agree": 2, "disagree": 0}, "on_each_pair's_order": {"agree": 0, "disagree": 0, "too_close_to_tell": 1}, "mean_difference": -44.0, "mean_absolute_difference_as_percent_of_the_mean_size": 3.1, "mean_absolute_difference_in_changes_between_members_as_percent_of_their_mean_size": 87.0}, "RPBE against r²SCAN": {"on_each_member's_sign": {"agree": 2, "disagree": 0}, "on_each_pair's_order": {"agree": 0, "disagree": 0, "too_close_to_tell": 1}, "mean_difference": -35.0, "mean_absolute_difference_as_percent_of_the_mean_size": 2.5, "mean_absolute_difference_in_changes_between_members_as_percent_of_their_mean_size": 69.6}}}]}